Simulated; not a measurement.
{"formula": "Fr2VS2", "space_group": "Ibam", "property": "Bader charges", "method": {"name": "r²SCAN+rVV10, with Bader's analysis of the density", "program": "our DFT code", "known_error": "In our tests on over 100 crystals, our DFT code's and VASP's mean charges of an element differed by 0.01 e in the median, and by about 0.3 e at most, in perchlorates, where our DFT code's match a calculation with all the electrons."}, "notes": ["A Bader charge is not an oxidation state: in a salt it's usually smaller, and in an alloy it also counts how the atoms share the space.", "Our own script averages the atoms' charges, and gives any maximum of the density on a bond between two like atoms of a non-metal or metalloid to those atoms.", "The values leave out spin–orbit coupling.", "The remaining notes are on the crystal's structure and ground state.", "Nearly all the compounds of Fr from which the hull is built are copies of like elements' compounds, so a missing competing phase is likelier than usual.", "Without a U, the gap in r²SCAN+rVV10 of a compound with moments on an open d shell can be several times too narrow.", "r²SCAN+rVV10 can choose the wrong magnetic order, or give one to a crystal that really has none."], "structure": {"cell": {"a": 7.368, "b": 14.013, "c": 6.448}, "sites": [["Fr", "8j", 0.1594, 0.347, 0], ["V", "4a", 0, 0, 0.25], ["S", "8j", 0.1685, 0.0907, 0]], "relaxed_in": "r²SCAN+rVV10", "starting_structure": "a guess, made by putting other elements into another crystal's structure, with its cell estimated from like compounds, by learned potentials and a fit to DFT's volumes"}, "values": {"mean_charges_e": {"Fr": 0.76, "V": 1.23, "S": -1.38}, "mean_basin_volumes_Å3": {"Fr": 42.2, "V": 12.8, "S": 34.5}}, "ground_state": {"method": "r²SCAN+rVV10", "program": "our DFT code", "energy_above_hull_meV_per_atom": 88, "magnetic_order": "antiferromagnetic"}, "run_times": {"this_property": ["Our DFT code, r²SCAN+rVV10 single point with Bader charges (20 atoms, 72 k-points, spin-polarised): 74 s on 16 vCPUs (AMD EPYC)."]}}